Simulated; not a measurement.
{"material": "P-3m1 Mg₃Sb₂(10-11) on I4/mmm Pr₂O₂Te(103)", "family": "junctions of semiconductors and insulators", "design": {"substrate": "Pr2O2Te", "film": "Mg3Sb2", "fit": 1}, "method": "One abrupt interface between two stoichiometric slabs in vacuum, at 0 K, with the film strained to the substrate. Indices are on the axes of each space group's standard setting. Each crystal was relaxed beforehand in r²SCAN+rVV10 in VASP. The learned potential PET-MAD ranked its faces and endings, and with D3 chose the arrangement, and but for magnetic metals and some other magnets set the film's thinning and inner displacements and each slab's far face, which DFT holds as they are. r²SCAN+rVV10 in our DFT code (PAW, 480 eV, dipole correction) relaxed up to 6 Å on each side of the interface, and the same atoms of each slab alone, for up to three pairs of endings. The values are those of the pair with the highest work of separation less the cost of its two cuts, which is the potential's less what the bare slabs gain in DFT. Band edges are those of the unstrained bulk crystals in HSE06, plus any spin–orbit shift from r²SCAN in VASP, lined up by the atoms' potentials in each slab's middle, and followed to the interface along any field there.", "check_against_measurements": {"summary": "The valence offsets were compared with published measurements on 103 pairs, whatever face was measured, and the conduction offsets on 40, many of them derived from measured gaps. They were 0.91 and 0.93 eV off (root mean square). Half of the valence offsets were within 0.38 eV, but 19 missed by over 1 eV, and the worst by 3.9 eV. Sorted afterwards, those with a face that is said to be made neutral by a partly filled plane, or with a warning of a field, did no better than predicting no change, and those with a gap of over 6 eV were about 1.2 eV off. The work and the dipole are unchecked. About a fifth of the library was added after this comparison: most of its magnets, ordered alloys and semimetals, every crystal of over 24 atoms, and those with Pr, Nd or a noble gas.", "properties": {"valence offset": {"bar": "missed, with a mean error in a change of 0.92 eV, against a bar of 0.35 and 1.76 for predicting no change", "least_change_taken_as_resolved": "0.95 eV"}, "conduction offset": {"bar": "missed, with a mean error in a change of 0.70 eV, against a bar of 0.35 and 1.42 for predicting no change", "least_change_taken_as_resolved": "0.95 eV"}}}, "warnings": ["The 4f electrons of Pr are held in the core, as for a trivalent atom, by pslibrary's PAW files with an added f projector that was set by agreement with VASP.", "In real Pr₂O₂Te, 4f levels can lie inside this gap, which may then be narrower, and neither code has them.", "Nothing tests how far the two crystals would react in time, or whether this interface could be grown. Other faces, endings or oxygen contents can give very different values."], "substrate": {"formula": "Pr2O2Te", "space_group": "I4/mmm", "lattice_lengths_A": [4.078, 4.078, 12.969], "face": "(103)", "cells_in_the_ending": 1, "outer_planes_before_relaxing": "O, Pr₂Te at 0.7 Å, O at 1.5 Å, O at 3.0 Å", "on_the_relaxed_bare_face": "each element's outermost atom lies at a depth of 0.0 Å for O, 0.7 Å for Te and 0.7 Å for Pr", "hse06_gap_eV": 2.25, "r2scan_rvv10_gap_without_spin_orbit_coupling_eV": 2.06, "spin_orbit_coupling_included": true, "bare_ionisation_energy_eV": 4.48, "bare_electron_affinity_eV": 2.23}, "film": {"formula": "Mg3Sb2", "space_group": "P-3m1", "lattice_lengths_A": [4.559, 4.559, 7.203], "face": "(10-11)", "cells_in_the_ending": 1, "outer_planes_before_relaxing": "Mg, Sb at 0.7 Å, Mg at 1.0 Å, Sb at 1.4 Å", "on_the_relaxed_bare_face": "each element's outermost atom lies at a depth of 0.0 Å for Mg and 0.4 Å for Sb", "note": "The lattice lengths are the unstrained crystal's, and the bare levels the strained film's.", "hse06_gap_eV": 0.52, "r2scan_rvv10_gap_without_spin_orbit_coupling_eV": 0.54, "spin_orbit_coupling_included": true, "bare_ionisation_energy_eV": 3.64, "bare_electron_affinity_eV": 3.12}, "fit": "2 cells of Mg₃Sb₂(10-11) on 2 of Pr₂O₂Te(103), with [2-1-1-3] along [010], in 72.7 Å² and 140 atoms; the film is strained by +1.9% and −4.8% in the plane and +2.2% along its normal", "values": {"valence_offset_eV": 1.29, "conduction_offset_eV": -0.44, "work_of_separation_J_per_m2": 1.11, "shortest_distance_across_A": 1.95, "interface_dipole_eV": 0.45, "alignment": "straddling (type I), with the lower conduction edge in Mg₃Sb₂ and the higher valence edge in Mg₃Sb₂"}, "standard_errors": {}, "definitions": {"valence_offset_eV": "The film's valence edge less the substrate's.", "conduction_offset_eV": "The film's conduction edge less the substrate's.", "work_of_separation_J_per_m2": "The energy to part the interface into two relaxed slabs, with the film still strained.", "shortest_distance_across_A": "The shortest distance between an atom of the substrate and one of the film.", "interface_dipole_eV": "How far joining raises the film's levels against the substrate's, from where a common vacuum level puts them."}, "search": ["the learned potential PET-MAD, with D3's dispersion, relaxed 32 placings, and has a work of separation of 1.09 J/m² for this one", "Pr₂O₂Te ends, before relaxing and in one cell of its face, in O, Pr₂Te at 0.7 Å, O at 1.5 Å, O at 3.0 Å", "Mg₃Sb₂ ends, before relaxing and in one cell of its face, in Mg, Sb at 0.7 Å, Mg at 1.0 Å, Sb at 1.4 Å", "the potential has no spin, and was given La in place of Pr"], "other_endings": [], "bonding": "shortest distance across 1.95 Å (Mg–O, the film's atom first); contacts within 1.17 times their covalent radii and 0.7 Å of both atoms' shortest: Mg–O 2.8 per nm² at 1.95–2.02 Å, Mg–Te 1.4 per nm² at 2.80 Å, Sb–Pr 5.5 per nm² at 3.29–3.61 Å, Mg–Pr 1.4 per nm² at 3.45 Å", "structure": {"cell_A": [[-8.157, 0.0, 0.0], [-2.039, -8.915, 0.0], [0.0, 0.0, 57.6]], "symbols": "O Pr Te Pr O O Pr Te Pr O O Pr Te Pr O O Pr Te Pr O O Pr Te Pr O O Pr Te Pr O O Pr Te Pr O O Pr Te Pr O O Pr Te Pr O O Pr Te Pr O O Pr Te Pr O O Pr Te Pr O O Pr Te Pr O O Pr Te Pr O Mg Sb Mg Sb Mg Mg Sb Mg Sb Mg Mg Sb Mg Sb Mg Mg Sb Mg Sb Mg Mg Sb Mg Sb Mg Mg Sb Mg Sb Mg Mg Sb Mg Sb Mg Mg Sb Mg Sb Mg Mg Sb Mg Sb Mg Mg Sb Mg Sb Mg Mg Sb Mg Sb Mg Mg Sb Mg Sb Mg Mg Sb Mg Sb Mg Mg Sb Mg Sb Mg", "substrate_atoms": 70, "positions_from_the_learned_potential_A": [[-4.08, -4.91, 6.79], [-4.08, -7.17, 7.48], [-4.08, -1.06, 7.47], [-6.12, -4.04, 7.5], [-6.12, -6.26, 8.23], [-4.08, -7.6, 9.75], [-6.12, -1.0, 10.36], [-4.08, -3.86, 10.44], [-6.12, -6.75, 10.59], [-4.08, -0.09, 11.22], [-6.12, -1.48, 12.72], [-6.12, -3.74, 13.39], [-4.08, -6.64, 13.46], [-4.08, -0.62, 13.53], [-4.08, -2.88, 14.2], [-6.12, -4.28, 15.69], [-6.12, -6.54, 16.36], [-6.12, -0.52, 16.43], [-4.08, -3.42, 16.5], [-4.08, -5.68, 17.17], [-6.12, -7.08, 18.65], [-4.08, -0.42, 19.33], [-6.12, -3.32, 19.39], [-4.08, -6.22, 19.46], [-4.08, -8.47, 20.14], [-4.09, -0.93, 21.65], [-4.1, -3.21, 22.25], [-6.11, -6.08, 22.47], [-6.12, -0.03, 22.47], [-6.11, -2.31, 23.15], [-4.09, -3.73, 24.61], [-4.1, -6.0, 25.29], [-6.21, -8.82, 25.46], [-6.06, -2.69, 25.47], [-5.96, -4.91, 26.37], [-8.16, -4.91, 6.79], [-8.16, -7.17, 7.48], [-8.16, -1.06, 7.47], [-2.04, -4.04, 7.5], [-2.04, -6.26, 8.23], [-8.16, -7.6, 9.75], [-2.04, -1.0, 10.36], [-8.16, -3.86, 10.44], [-2.04, -6.75, 10.59], [-8.16, -0.09, 11.22], [-2.04, -1.48, 12.72], [-2.04, -3.74, 13.39], [-8.16, -6.64, 13.46], [-8.16, -0.62, 13.53], [-8.16, -2.88, 14.2], [-2.04, -4.28, 15.69], [-2.04, -6.54, 16.36], [-2.04, -0.52, 16.43], [-8.16, -3.42, 16.5], [-8.16, -5.68, 17.17], [-2.04, -7.08, 18.65], [-8.16, -0.42, 19.33], [-2.04, -3.32, 19.39], [-8.16, -6.22, 19.46], [-8.16, -8.47, 20.14], [-8.15, -0.95, 21.64], [-8.12, -3.21, 22.3], [-2.03, -6.09, 22.44], [-2.04, -0.06, 22.45], [-2.04, -2.36, 23.07], [-8.09, -3.73, 24.72], [-8.03, -5.92, 25.52], [-0.11, -0.01, 25.26], [-2.06, -2.88, 25.33], [-2.03, -5.2, 26.08], [-2.96, -0.29, 50.81], [-3.05, -7.31, 50.41], [-7.78, -1.37, 49.68], [-7.5, -8.56, 49.78], [-5.56, -6.66, 48.92], [-2.82, -7.54, 47.56], [-8.0, -1.19, 46.78], [-7.57, -8.54, 46.7], [-5.24, -6.89, 46.12], [-2.28, -0.53, 45.39], [-7.67, -1.38, 44.0], [-7.77, -8.4, 43.27], [-5.37, -6.78, 42.93], [-1.95, -0.71, 42.59], [-2.04, -7.74, 41.85], [-7.43, -8.58, 40.46], [-5.5, -6.68, 39.73], [-2.07, -0.61, 39.39], [-9.87, -7.91, 39.05], [-6.9, -1.56, 38.32], [-5.16, -6.87, 36.93], [-2.2, -0.51, 36.19], [-1.83, -7.81, 35.85], [-6.57, -1.74, 35.51], [-6.67, -8.77, 34.78], [-1.86, -0.69, 33.39], [-1.96, -7.73, 32.72], [-6.64, -1.76, 32.14], [-4.32, -0.03, 32.0], [-4.41, -7.04, 31.35], [-9.74, -8.02, 29.96], [-6.75, -1.66, 28.99], [-6.49, -8.86, 28.53], [-4.11, -7.22, 28.61], [-0.99, -0.74, 27.83], [-3.98, -4.75, 50.81], [-2.03, -2.85, 50.41], [-8.8, -5.83, 49.68], [-6.48, -4.11, 49.78], [-4.55, -2.21, 48.92], [-1.81, -3.08, 47.56], [-9.02, -5.65, 46.78], [-6.55, -4.08, 46.7], [-4.22, -2.43, 46.12], [-3.3, -4.99, 45.39], [-8.69, -5.84, 44.0], [-6.75, -3.94, 43.27], [-4.35, -2.33, 42.93], [-2.97, -5.17, 42.59], [-1.02, -3.28, 41.85], [-6.41, -4.12, 40.46], [-4.48, -2.23, 39.73], [-3.09, -5.07, 39.39], [-8.85, -3.46, 39.05], [-7.92, -6.02, 38.32], [-4.14, -2.41, 36.93], [-3.22, -4.97, 36.19], [-0.81, -3.36, 35.85], [-7.59, -6.2, 35.51], [-5.65, -4.31, 34.78], [-2.88, -5.15, 33.39], [-0.94, -3.26, 32.65], [-7.71, -6.12, 32.22], [-5.32, -4.48, 32.01], [-3.39, -2.59, 31.25], [-8.7, -3.46, 29.86], [-7.9, -6.12, 29.11], [-5.62, -4.68, 28.34], [-3.08, -2.69, 28.48], [-2.17, -5.33, 28.03]], "relaxed_positions_A": [[-4.08, -4.91, 6.79], [-4.08, -7.17, 7.48], [-4.08, -1.06, 7.47], [-6.12, -4.04, 7.5], [-6.12, -6.26, 8.23], [-4.08, -7.6, 9.75], [-6.12, -1.0, 10.36], [-4.08, -3.86, 10.44], [-6.12, -6.75, 10.59], [-4.08, -0.09, 11.22], [-6.12, -1.48, 12.72], [-6.12, -3.74, 13.39], [-4.08, -6.64, 13.46], [-4.08, -0.62, 13.53], [-4.08, -2.88, 14.2], [-6.12, -4.28, 15.69], [-6.12, -6.54, 16.36], [-6.12, -0.52, 16.43], [-4.08, -3.42, 16.5], [-4.08, -5.68, 17.17], [-6.12, -7.08, 18.65], [-4.08, -0.42, 19.33], [-6.12, -3.32, 19.39], [-4.08, -6.22, 19.46], [-4.08, -8.47, 20.14], [-4.09, -0.97, 21.61], [-4.1, -3.23, 22.27], [-6.1, -6.09, 22.44], [-6.12, -0.07, 22.45], [-6.11, -2.34, 23.12], [-4.1, -3.77, 24.58], [-4.11, -6.03, 25.29], [-6.22, -8.84, 25.32], [-6.06, -2.73, 25.44], [-5.97, -4.95, 26.35], [-8.16, -4.91, 6.79], [-8.16, -7.17, 7.48], [-8.16, -1.06, 7.47], [-2.04, -4.04, 7.5], [-2.04, -6.26, 8.23], [-8.16, -7.6, 9.75], [-2.04, -1.0, 10.36], [-8.16, -3.86, 10.44], [-2.04, -6.75, 10.59], [-8.16, -0.09, 11.22], [-2.04, -1.48, 12.72], [-2.04, -3.74, 13.39], [-8.16, -6.64, 13.46], [-8.16, -0.62, 13.53], [-8.16, -2.88, 14.2], [-2.04, -4.28, 15.69], [-2.04, -6.54, 16.36], [-2.04, -0.52, 16.43], [-8.16, -3.42, 16.5], [-8.16, -5.68, 17.17], [-2.04, -7.08, 18.65], [-8.16, -0.42, 19.33], [-2.04, -3.32, 19.39], [-8.16, -6.22, 19.46], [-8.16, -8.47, 20.14], [-8.15, -0.98, 21.61], [-8.12, -3.23, 22.32], [-2.01, -6.1, 22.41], [-2.04, -0.11, 22.43], [-2.04, -2.39, 23.05], [-8.08, -3.76, 24.71], [-8.02, -5.95, 25.55], [-0.12, -0.02, 25.18], [-2.06, -2.94, 25.31], [-2.04, -5.23, 26.08], [-2.94, -0.33, 50.84], [-3.04, -7.35, 50.44], [-7.77, -1.41, 49.71], [-7.48, -8.6, 49.81], [-5.55, -6.7, 48.95], [-2.81, -7.58, 47.59], [-7.99, -1.23, 46.81], [-7.55, -8.58, 46.73], [-5.23, -6.93, 46.15], [-2.27, -0.58, 45.42], [-7.66, -1.42, 44.03], [-7.76, -8.44, 43.29], [-5.35, -6.83, 42.96], [-1.93, -0.75, 42.62], [-2.03, -7.78, 41.88], [-7.42, -8.62, 40.49], [-5.48, -6.73, 39.76], [-2.06, -0.65, 39.42], [-9.85, -7.96, 39.08], [-6.89, -1.61, 38.34], [-5.14, -6.91, 36.96], [-2.18, -0.55, 36.22], [-1.82, -7.86, 35.88], [-6.55, -1.78, 35.54], [-6.65, -8.81, 34.81], [-1.85, -0.74, 33.42], [-1.96, -7.78, 32.69], [-6.63, -1.78, 32.4], [-4.31, -0.05, 32.0], [-4.41, -7.05, 31.34], [-9.73, -8.09, 29.93], [-6.75, -1.72, 28.84], [-6.49, -8.89, 28.78], [-4.11, -7.25, 28.59], [-0.99, -0.74, 27.75], [-3.96, -4.79, 50.84], [-2.02, -2.89, 50.44], [-8.79, -5.87, 49.71], [-6.46, -4.15, 49.81], [-4.53, -2.25, 48.95], [-1.79, -3.12, 47.59], [-9.01, -5.69, 46.81], [-6.53, -4.12, 46.73], [-4.21, -2.47, 46.15], [-3.29, -5.03, 45.42], [-8.68, -5.88, 44.03], [-6.74, -3.98, 43.29], [-4.33, -2.37, 42.96], [-2.95, -5.21, 42.62], [-1.01, -3.32, 41.88], [-6.4, -4.16, 40.49], [-4.46, -2.27, 39.76], [-3.08, -5.11, 39.42], [-8.83, -3.5, 39.08], [-7.91, -6.06, 38.34], [-4.12, -2.45, 36.96], [-3.2, -5.01, 36.22], [-0.8, -3.4, 35.88], [-7.57, -6.24, 35.54], [-5.63, -4.35, 34.81], [-2.87, -5.19, 33.42], [-0.96, -3.3, 32.63], [-7.71, -6.13, 32.3], [-5.3, -4.48, 32.02], [-3.38, -2.61, 31.23], [-8.64, -3.48, 29.86], [-7.94, -6.16, 29.04], [-5.64, -4.69, 28.32], [-3.04, -2.67, 28.44], [-2.2, -5.33, 28.02]], "largest_force_eV_per_A": 0.048}, "run_times": ["structure search with the learned potential PET-MAD and D3 (140 atoms): 208 s on 16 vCPUs (AMD EPYC).", "r²SCAN+rVV10 potentials and edges of a bulk crystal in our DFT code, 2 runs (5 atoms): 6 to 9 s each on 16 vCPUs (AMD EPYC).", "HSE06 band edges of a bulk crystal in our DFT code (5 atoms): 37 s on 16 vCPUs (Intel Xeon).", "HSE06 band edges of a bulk crystal in our DFT code (5 atoms): 8 s on 16 vCPUs (AMD EPYC).", "r²SCAN+rVV10 relaxation of a slab in our DFT code, 3 runs (70 to 140 atoms): 106 to 554 s each on 16 vCPUs (AMD EPYC, Intel Xeon).", "r²SCAN+rVV10 single point of a slab in our DFT code, 3 runs (70 to 140 atoms): 91 to 613 s each on 16 vCPUs (AMD EPYC, Intel Xeon)."]}